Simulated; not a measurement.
{"material": "R-3m NaHoS₂(10-14) on F-43m YPtSb(110)", "family": "junctions of semiconductors and insulators", "design": {"substrate": "YPtSb", "film": "NaHoS2", "fit": 1}, "method": "One abrupt interface between two stoichiometric slabs in vacuum, at 0 K, with the film strained to the substrate. Indices are on the axes of each space group's standard setting. Each crystal was relaxed beforehand in r²SCAN+rVV10 in VASP. The learned potential PET-MAD ranked its faces and endings, and with D3 chose the arrangement, and but for magnetic metals and some other magnets set the film's thinning and inner displacements and each slab's far face, which DFT holds as they are. r²SCAN+rVV10 in our DFT code (PAW, 480 eV, dipole correction) relaxed up to 6 Å on each side of the interface, and the same atoms of each slab alone, for up to three pairs of endings. The values are those of the pair with the highest work of separation less the cost of its two cuts, which is the potential's less what the bare slabs gain in DFT. Band edges are those of the unstrained bulk crystals in HSE06, plus any spin–orbit shift from r²SCAN in VASP, lined up by the atoms' potentials in each slab's middle, and followed to the interface along any field there.", "check_against_measurements": {"summary": "The valence offsets were compared with published measurements on 103 pairs, whatever face was measured, and the conduction offsets on 40, many of them derived from measured gaps. They were 0.91 and 0.93 eV off (root mean square). Half of the valence offsets were within 0.38 eV, but 19 missed by over 1 eV, and the worst by 3.9 eV. Sorted afterwards, those with a face that is said to be made neutral by a partly filled plane, or with a warning of a field, did no better than predicting no change, and those with a gap of over 6 eV were about 1.2 eV off. The work and the dipole are unchecked. About a fifth of the library was added after this comparison: most of its magnets, ordered alloys and semimetals, every crystal of over 24 atoms, and those with Pr, Nd or a noble gas.", "properties": {"valence offset": {"bar": "missed, with a mean error in a change of 0.92 eV, against a bar of 0.35 and 1.76 for predicting no change", "least_change_taken_as_resolved": "0.95 eV"}, "conduction offset": {"bar": "missed, with a mean error in a change of 0.70 eV, against a bar of 0.35 and 1.42 for predicting no change", "least_change_taken_as_resolved": "0.95 eV"}}}, "known_limit": "Where our DFT code holds a lanthanide's 4f shell in the core, it uses pslibrary's PAW files with an added f projector. That projector was set by agreement with VASP, so a repeat in VASP isn't wholly independent. Our DFT code often warns that a k-mesh, which is shifted off Γ, lacks the crystal's symmetry. For 107 bulk crystals with that warning, the HSE06 gaps were within 0.1 eV of VASP's. Its effect on the slabs is untested.", "warnings": ["The 4f electrons of Ho are held in the core, as for a trivalent atom, by pslibrary's PAW files with an added f projector that was set by agreement with VASP.", "Nothing tests how far the two crystals would react in time, or whether this interface could be grown. Other faces, endings or oxygen contents can give very different values."], "substrate": {"formula": "YPtSb", "space_group": "F-43m", "lattice_lengths_A": [6.566, 6.566, 6.566], "face": "(110)", "cells_in_the_ending": 1, "outer_planes_before_relaxing": "YPtSb, YPtSb at 2.3 Å", "on_the_relaxed_bare_face": "each element's outermost atom lies at a depth of 0.0 Å for Sb, 0.1 Å for Y and 0.3 Å for Pt", "hse06_gap_eV": 0.64, "r2scan_rvv10_gap_without_spin_orbit_coupling_eV": 0.53, "spin_orbit_coupling_included": true, "bare_ionisation_energy_eV": 3.62, "bare_electron_affinity_eV": 2.98}, "film": {"formula": "NaHoS2", "space_group": "R-3m", "lattice_lengths_A": [3.932, 3.932, 19.651], "face": "(10-14)", "cells_in_the_ending": 1, "outer_planes_before_relaxing": "NaHoS₂, NaHoS₂ at 2.9 Å", "on_the_relaxed_bare_face": "each element's outermost atom lies at a depth of 0.0 Å for S, 0.1 Å for Na and 0.3 Å for Ho", "note": "The lattice lengths are the unstrained crystal's, and the bare levels the strained film's.", "hse06_gap_eV": 3.11, "r2scan_rvv10_gap_without_spin_orbit_coupling_eV": 2.61, "spin_orbit_coupling_included": true, "bare_ionisation_energy_eV": 5.75, "bare_electron_affinity_eV": 2.64}, "fit": "3 cells of NaHoS₂(10-14) on 3 of YPtSb(110), with [20-2-1] along [1-1-2], in 91.4 Å² and 174 atoms; the film is strained by +0.9% and −3.6% in the plane and +0.7% along its normal", "values": {"valence_offset_eV": -2.67, "conduction_offset_eV": -0.2, "work_of_separation_J_per_m2": 0.87, "shortest_distance_across_A": 2.54, "interface_dipole_eV": -0.55, "alignment": "staggered (type II), with the lower conduction edge in NaHoS₂ and the higher valence edge in YPtSb"}, "standard_errors": {}, "definitions": {"valence_offset_eV": "The film's valence edge less the substrate's.", "conduction_offset_eV": "The film's conduction edge less the substrate's.", "work_of_separation_J_per_m2": "The energy to part the interface into two relaxed slabs, with the film still strained.", "shortest_distance_across_A": "The shortest distance between an atom of the substrate and one of the film.", "interface_dipole_eV": "How far joining raises the film's levels against the substrate's, from where a common vacuum level puts them."}, "search": ["the learned potential PET-MAD, with D3's dispersion, relaxed 32 placings, and has a work of separation of 0.90 J/m² for this one", "YPtSb ends, before relaxing and in one cell of its face, in YPtSb, YPtSb at 2.3 Å", "NaHoS₂ ends, before relaxing and in one cell of its face, in NaHoS₂, NaHoS₂ at 2.9 Å", "the potential has no spin, and was given Y in place of Ho"], "other_endings": [], "bonding": "shortest distance across 2.54 Å (S–Pt, the film's atom first); contacts within 1.17 times their covalent radii and 0.7 Å of both atoms' shortest: S–Pt 1.1 per nm² at 2.54 Å, S–Y 3.3 per nm² at 2.72–3.01 Å, Ho–Sb 2.2 per nm² at 3.03–3.13 Å, Na–Sb 1.1 per nm² at 3.04 Å, Ho–Pt 2.2 per nm² at 3.12–3.32 Å, Na–Pt 1.1 per nm² at 3.37 Å, Na–Y 2.2 per nm² at 3.43–3.55 Å", "structure": {"cell_A": [[4.643, 6.566, 0.0], [-9.285, 6.566, 0.0], [0.0, 0.0, 56.0]], "symbols": "Y Pt Sb Y Pt Sb Y Pt Sb Y Pt Sb Y Pt Sb Y Pt Sb Y Pt Sb Y Pt Sb Y Pt Sb Y Pt Sb Y Pt Sb Y Pt Sb Y Pt Sb Y Pt Sb Y Pt Sb Y Pt Sb Y Pt Sb Y Pt Sb Y Pt Sb Y Pt Sb Y Pt Sb Y Pt Sb Y Pt Sb Y Pt Sb Y Pt Sb Y Pt Sb Y Pt Sb Y Pt Sb Y Pt Sb Y Pt Sb S Na Ho S S Na Ho S S Na Ho S S Na Ho S S Na Ho S S Na Ho S S Na Ho S S Na Ho S S Na Ho S S Na Ho S S Na Ho S S Na Ho S S Na Ho S S Na Ho S S Na Ho S S Na Ho S S Na Ho S S Na Ho S S Na Ho S S Na Ho S S Na Ho S", "substrate_atoms": 90, "positions_from_the_learned_potential_A": [[-2.32, 9.84, 7.62], [-4.64, 11.52, 7.82], [-2.32, 6.56, 7.52], [-4.64, 6.59, 9.95], [-2.32, 8.24, 9.93], [-4.64, 9.83, 9.95], [-2.32, 9.85, 12.26], [-4.64, 11.49, 12.26], [-2.32, 6.57, 12.26], [-4.64, 13.13, 14.59], [-2.32, 8.21, 14.59], [-4.64, 9.85, 14.59], [-2.32, 9.85, 16.91], [-4.64, 11.49, 16.91], [-2.32, 6.57, 16.91], [-4.64, 6.57, 19.23], [-2.32, 8.21, 19.23], [-4.64, 9.85, 19.23], [-2.32, 9.85, 21.55], [-4.64, 11.49, 21.55], [-6.96, 6.57, 21.55], [-4.64, 6.57, 23.87], [-2.32, 8.21, 23.87], [-4.64, 9.85, 23.87], [-2.3, 9.8, 26.22], [-4.64, 11.51, 26.18], [-2.33, 6.57, 26.28], [-4.71, 6.33, 28.63], [-2.39, 8.02, 28.68], [-4.65, 9.66, 28.27], [-6.96, 9.84, 7.62], [0.0, 4.96, 7.82], [-6.96, 6.56, 7.52], [0.0, 0.02, 9.95], [-6.97, 8.24, 9.93], [-0.0, 3.27, 9.95], [2.32, 3.28, 12.26], [0.0, 4.92, 12.26], [-6.96, 6.57, 12.26], [-0.0, 6.57, 14.59], [-6.96, 8.21, 14.59], [0.0, 3.28, 14.59], [-6.96, 9.85, 16.91], [-0.0, 4.92, 16.91], [-6.96, 6.57, 16.91], [0.0, 0.0, 19.23], [-6.96, 8.21, 19.23], [0.0, 3.28, 19.23], [-6.96, 9.85, 21.55], [-0.0, 4.92, 21.55], [2.32, 6.57, 21.55], [0.0, 0.0, 23.87], [-6.96, 8.21, 23.87], [-0.0, 3.28, 23.87], [-6.99, 9.79, 26.2], [0.01, 4.96, 26.19], [-7.0, 6.52, 26.26], [-4.73, 12.92, 28.7], [-7.03, 8.15, 28.54], [0.01, 3.29, 28.45], [-2.32, 3.27, 7.62], [-4.64, 4.96, 7.82], [2.32, 6.56, 7.52], [0.0, 6.59, 9.95], [-2.32, 1.68, 9.93], [-0.0, 9.83, 9.95], [-2.32, 3.28, 12.26], [-4.64, 4.92, 12.26], [2.32, 6.57, 12.26], [-4.64, 6.57, 14.59], [2.32, 8.21, 14.59], [-0.0, 9.85, 14.59], [-2.32, 3.28, 16.91], [-4.64, 4.92, 16.91], [2.32, 6.57, 16.91], [-0.0, 6.57, 19.23], [-2.32, 1.64, 19.23], [-0.0, 9.85, 19.23], [-2.32, 3.28, 21.55], [-4.64, 4.92, 21.55], [-2.32, 6.57, 21.55], [-0.0, 6.57, 23.87], [2.32, 8.21, 23.87], [-4.64, 3.28, 23.87], [-2.3, 3.32, 26.13], [-4.66, 4.95, 26.15], [2.34, 6.5, 26.15], [0.11, 6.62, 28.52], [-2.18, 1.64, 28.24], [0.06, 9.77, 28.36], [0.81, 7.34, 48.48], [1.15, 4.54, 48.34], [-1.24, 1.16, 48.17], [-1.66, 3.86, 48.26], [-4.26, 3.46, 45.52], [0.72, 7.22, 45.52], [-1.58, 3.97, 45.52], [1.07, 4.43, 45.42], [-1.57, 3.99, 42.75], [-1.23, 1.18, 42.66], [1.09, 4.46, 42.66], [0.66, 7.12, 42.58], [-1.99, 6.68, 39.93], [-1.64, 3.87, 39.85], [0.68, 7.15, 39.85], [-1.3, 1.06, 39.76], [0.69, 7.19, 37.11], [1.03, 4.37, 37.03], [-1.29, 1.09, 37.03], [-1.72, 3.75, 36.94], [-4.38, 3.32, 34.26], [0.64, 7.05, 34.21], [-1.7, 3.8, 34.24], [0.98, 4.23, 34.08], [-1.73, 3.83, 31.57], [-1.52, 1.12, 31.54], [-2.12, 6.46, 31.48], [0.51, 6.82, 31.2], [-2.29, 9.53, 48.48], [-1.95, 6.73, 48.34], [-4.34, 3.35, 48.17], [-4.75, 6.05, 48.26], [-7.35, 5.65, 45.52], [-2.38, 9.41, 45.52], [-4.68, 6.16, 45.52], [-2.03, 6.62, 45.42], [-4.67, 6.18, 42.75], [-4.32, 3.37, 42.66], [-2.0, 6.65, 42.66], [-2.43, 9.31, 42.58], [-5.08, 8.87, 39.93], [-4.74, 6.06, 39.85], [-2.42, 9.34, 39.85], [-4.4, 3.24, 39.76], [-2.4, 9.38, 37.11], [-2.06, 6.56, 37.03], [-4.38, 3.28, 37.03], [-4.82, 5.94, 36.94], [-7.45, 5.47, 34.27], [-2.47, 9.25, 34.25], [-4.8, 6.0, 34.21], [-2.14, 6.49, 34.16], [-4.81, 6.07, 31.39], [-4.43, 3.16, 31.4], [-5.19, 8.86, 31.19], [-2.5, 9.02, 30.99], [-5.38, 11.72, 48.48], [-5.04, 8.92, 48.34], [-7.43, 5.54, 48.17], [-7.85, 8.23, 48.26], [-1.16, 1.28, 45.52], [-5.47, 11.6, 45.52], [-7.77, 8.34, 45.52], [-5.12, 8.81, 45.42], [-7.76, 8.37, 42.75], [-7.42, 5.55, 42.66], [-5.1, 8.84, 42.66], [-5.53, 11.49, 42.58], [1.11, 4.5, 39.93], [-7.83, 8.25, 39.85], [-5.51, 11.53, 39.85], [-7.49, 5.43, 39.76], [-5.5, 11.57, 37.11], [-5.16, 8.75, 37.03], [-7.48, 5.47, 37.03], [-7.91, 8.13, 36.94], [-1.26, 1.12, 34.28], [-5.58, 11.47, 34.16], [-7.87, 8.14, 34.17], [-5.22, 8.68, 33.99], [-7.85, 8.03, 31.3], [-2.85, 11.79, 31.54], [0.95, 4.18, 31.33], [-5.67, 11.55, 31.18]], "relaxed_positions_A": [[-2.32, 9.84, 7.62], [-4.64, 11.52, 7.82], [-2.32, 6.56, 7.52], [-4.64, 6.59, 9.95], [-2.32, 8.24, 9.93], [-4.64, 9.83, 9.95], [-2.32, 9.85, 12.26], [-4.64, 11.49, 12.26], [-2.32, 6.57, 12.26], [-4.64, 13.13, 14.59], [-2.32, 8.21, 14.59], [-4.64, 9.85, 14.59], [-2.32, 9.85, 16.91], [-4.64, 11.49, 16.91], [-2.32, 6.57, 16.91], [-4.64, 6.57, 19.23], [-2.32, 8.21, 19.23], [-4.64, 9.85, 19.23], [-2.32, 9.85, 21.55], [-4.64, 11.49, 21.55], [-6.96, 6.57, 21.55], [-4.64, 6.57, 23.87], [-2.32, 8.21, 23.87], [-4.64, 9.85, 23.87], [-2.31, 9.79, 26.23], [-4.65, 11.52, 26.16], [-2.34, 6.55, 26.3], [-4.7, 6.31, 28.62], [-2.39, 7.98, 28.73], [-4.65, 9.65, 28.27], [-6.96, 9.84, 7.62], [0.0, 4.96, 7.82], [-6.96, 6.56, 7.52], [0.0, 0.02, 9.95], [-6.97, 8.24, 9.93], [-0.0, 3.27, 9.95], [2.32, 3.28, 12.26], [0.0, 4.92, 12.26], [-6.96, 6.57, 12.26], [0.0, 6.57, 14.59], [-6.96, 8.21, 14.59], [0.0, 3.28, 14.59], [-6.96, 9.85, 16.91], [0.0, 4.92, 16.91], [-6.96, 6.57, 16.91], [0.0, 0.0, 19.23], [-6.96, 8.21, 19.23], [0.0, 3.28, 19.23], [-6.96, 9.85, 21.55], [0.0, 4.92, 21.55], [2.32, 6.57, 21.55], [0.0, 0.0, 23.87], [-6.96, 8.21, 23.87], [0.0, 3.28, 23.87], [-6.99, 9.78, 26.21], [0.0, 4.97, 26.15], [-7.0, 6.51, 26.27], [-4.72, 12.89, 28.69], [-7.04, 8.08, 28.53], [0.01, 3.29, 28.44], [-2.32, 3.27, 7.62], [-4.64, 4.96, 7.82], [2.32, 6.56, 7.52], [0.0, 6.59, 9.95], [-2.32, 1.68, 9.93], [-0.0, 9.83, 9.95], [-2.32, 3.28, 12.26], [-4.64, 4.92, 12.26], [2.32, 6.57, 12.26], [-4.64, 6.57, 14.59], [2.32, 8.21, 14.59], [0.0, 9.85, 14.59], [-2.32, 3.28, 16.91], [-4.64, 4.92, 16.91], [2.32, 6.57, 16.91], [0.0, 6.57, 19.23], [-2.32, 1.64, 19.23], [0.0, 9.85, 19.23], [-2.32, 3.28, 21.55], [-4.64, 4.92, 21.55], [-2.32, 6.57, 21.55], [0.0, 6.57, 23.87], [2.32, 8.21, 23.87], [-4.64, 3.28, 23.87], [-2.31, 3.3, 26.15], [-4.65, 4.96, 26.13], [2.35, 6.48, 26.17], [0.08, 6.6, 28.51], [-2.2, 1.59, 28.24], [0.03, 9.76, 28.36], [0.83, 7.36, 48.42], [1.17, 4.57, 48.28], [-1.22, 1.18, 48.11], [-1.63, 3.88, 48.19], [-4.23, 3.49, 45.46], [0.74, 7.24, 45.46], [-1.56, 3.99, 45.45], [1.09, 4.46, 45.36], [-1.55, 4.01, 42.68], [-1.2, 1.2, 42.6], [1.12, 4.48, 42.6], [0.69, 7.14, 42.51], [-1.96, 6.71, 39.87], [-1.62, 3.89, 39.78], [0.7, 7.17, 39.78], [-1.28, 1.08, 39.7], [0.72, 7.21, 37.05], [1.06, 4.4, 36.96], [-1.26, 1.11, 36.97], [-1.7, 3.77, 36.88], [-4.35, 3.35, 34.24], [0.64, 7.06, 34.14], [-1.67, 3.81, 34.18], [0.98, 4.22, 34.02], [-1.72, 3.83, 31.55], [-1.5, 1.12, 31.5], [-2.11, 6.44, 31.42], [0.52, 6.8, 31.19], [-2.26, 9.55, 48.42], [-1.92, 6.76, 48.28], [-4.31, 3.37, 48.11], [-4.73, 6.07, 48.19], [-7.33, 5.68, 45.46], [-2.35, 9.43, 45.46], [-4.65, 6.18, 45.45], [-2.0, 6.65, 45.36], [-4.64, 6.2, 42.68], [-4.3, 3.39, 42.6], [-1.98, 6.67, 42.6], [-2.41, 9.33, 42.51], [-5.06, 8.9, 39.87], [-4.71, 6.08, 39.78], [-2.39, 9.36, 39.78], [-4.37, 3.27, 39.7], [-2.38, 9.4, 37.05], [-2.04, 6.58, 36.96], [-4.36, 3.3, 36.97], [-4.79, 5.96, 36.88], [-7.42, 5.5, 34.24], [-2.46, 9.25, 34.16], [-4.78, 6.02, 34.16], [-2.13, 6.48, 34.1], [-4.79, 6.08, 31.38], [-4.41, 3.15, 31.4], [-5.16, 8.86, 31.15], [-2.48, 9.0, 31.05], [-5.36, 11.74, 48.42], [-5.02, 8.94, 48.28], [-7.41, 5.56, 48.11], [-7.82, 8.26, 48.19], [-1.14, 1.3, 45.46], [-5.45, 11.62, 45.46], [-7.75, 8.37, 45.45], [-5.1, 8.83, 45.36], [-7.74, 8.39, 42.68], [-7.39, 5.58, 42.6], [-5.07, 8.86, 42.6], [-5.5, 11.52, 42.51], [1.13, 4.52, 39.87], [-7.81, 8.27, 39.78], [-5.49, 11.55, 39.78], [-7.47, 5.46, 39.7], [-5.47, 11.59, 37.05], [-5.13, 8.77, 36.96], [-7.45, 5.49, 36.97], [-7.89, 8.15, 36.88], [-1.23, 1.14, 34.26], [-5.57, 11.48, 34.11], [-7.85, 8.15, 34.11], [-5.22, 8.68, 33.95], [-7.81, 8.05, 31.28], [-2.82, 11.78, 31.47], [0.97, 4.17, 31.29], [-5.68, 11.53, 31.2]], "largest_force_eV_per_A": 0.075}, "run_times": ["structure search with the learned potential PET-MAD and D3 (174 atoms): 227 s on 16 vCPUs (AMD EPYC).", "r²SCAN+rVV10 potentials and edges of a bulk crystal in our DFT code, 2 runs (3 to 4 atoms): 4 to 6 s each on 16 vCPUs (AMD EPYC).", "HSE06 band edges of a bulk crystal in our DFT code (3 atoms): 9 s on 16 vCPUs (AMD EPYC).", "HSE06 band edges of a bulk crystal in our DFT code (4 atoms): 23 s on 16 vCPUs (Intel Xeon).", "r²SCAN+rVV10 relaxation of a slab in our DFT code, 3 runs (84 to 174 atoms): 107 to 980 s each on 16 vCPUs (AMD EPYC, Intel Xeon).", "r²SCAN+rVV10 single point of a slab in our DFT code, 3 runs (84 to 174 atoms): 46 to 430 s each on 16 vCPUs (AMD EPYC, Intel Xeon)."]}